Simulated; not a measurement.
{"reaction": "CoCp2 + Si(NH2)4 → Co(NHSi(NH2)3)Cp + CpH", "site": "Si(NH2)4 stands for an amino group. The surface is silicon nitride.", "what": "Exchange. It breaks Co–C and H–N, and makes Co–N and H–C.", "abbreviations": {"CpH": "cyclopentadiene, C5H6", "Cp": "cyclopentadienyl, C5H5"}, "about": "In area-selective deposition, unwanted growth often starts at a few sites or flaws of the surface that should stay bare. This is one first reaction at such a site, of a precursor, a fragment of one, an inhibitor, a co-reactant or a by-product. The second reactant is a small molecule that stands for one site of a surface, and its other groups only cap the bonds that would go on into the solid. It's free in the gas, so it lacks the solid's stiffness, crowding and neighbouring sites, and a cap that bends round and binds can set a value or a trend. Each molecule is taken as a monomer, though some dimerise, as many of Al's do. The entropies and rates are those of two free molecules, so they don't give a chance of sticking to a surface. The reaction was listed by rule, so the same pair may react faster in another way, and its molecules may never have been made. A complex may be held by a cap, and needn't be the lowest. Formulas show which atoms were joined at the start, and no multiple bonds.", "method": {"program": "PySCF 2.15.1, in Gaussian basis sets with density fitting. Elements beyond Kr have scalar-relativistic core potentials, and lighter ones no relativity.", "search": "The learned potential OrbMol-v2 searched each molecule's shapes, conformers and spins. It sought the path from random guesses with the bonds half made, and by drawing the free molecules together, and followed each saddle down on both sides. Isomers of one complex are taken to interconvert freely.", "structures": "The lowest few forms of each molecule and the lowest path's saddles were relaxed in ωB97X-D3(BJ), in def2-TZVP with def2-SVP on C and H. So were that path's intermediates, and the reactants' complex and the deepest one where the potential binds them by over 34 kJ/mol, in one whole spin. That functional also gave the harmonic vibrations (by finite differences), the dipoles, the Mayer bond orders and the Hirshfeld charges, whose free atoms are spherical, spin-restricted Hartree–Fock ones.", "energies": "Single points on those structures in def2-TZVPD, with no counterpoise correction. ωB97M-V is the main method, and each molecule has the spin that is lowest in it. Open shells are unrestricted, and so is a singlet saddle, pair's complex or molecule with a partly filled d shell, where ωB97X-D3(BJ) finds that lower. Those states were tested for stability only in that functional, from which the others start. The d⁰ molecules of Cr, Ru and Os were tested too, unless a doubt says otherwise, but are taken as open shells only where all four functionals prefer that by 8 kJ/mol or more, since exact exchange favours it. Other singlet molecules are restricted and untested. r²SCAN has no exact exchange, and usually puts barriers too low. Spin–orbit coupling is left out, but for the levels of free O, OH and halogen atoms, which are from separate first-order PBE0 runs in our DFT code.", "thermal_terms": "Ideal gases at 1 bar, of rigid rotors with unscaled harmonic vibrations, each in one conformer. The entropy of modes under about 100 cm⁻¹ is damped by Grimme's formula. All the methods share these terms.", "rates": "Transition-state theory from the free reactants over each saddle, with Eckart's tunnelling. That is in series with their meeting, as hard spheres 5 Å across, and with the products' parting, by detailed balance with such a meeting (or for a single product, with its falling apart at kT/h). They're forward rates, in the limit of high pressure, with any complex in a steady state. An error of 10 kJ/mol changes one eightfold at 300 °C. The shared entropies' error can be tenfold too, and isn't in the spread."}, "known_errors": ["Against measurements on small molecules, ωB97M-V missed three of our five marks. Its reaction enthalpies are off by 7 kJ/mol on average (8%) in 27 cases with no transition metal, which passed, and by 20 (24%) in 14 with one, which missed. Its 16 rates of abstraction are off threefold on average, which passed. Its 12 other rates are off twentyfold, and their changes between like cases by 106%, which missed. The worst are its only two of transition metals: Ti(NMe2)4 with NH3 is ten million times too slow, for no known reason, and Fe(CO)4 with H2, which changes spin, 20,000 times too fast. Its 20 activation energies are off by 7 kJ/mol (42%), which missed. In that order CCSD(T), which lacks that Ti case, is off by 6%, 16%, elevenfold, eightfold and 21%. Four more cases have no calculated rate. Nearly all the rates are of silanes and germanes, and none is of Mo, W, Ru, Rh or Ir, nor of an exchange between centres, a silylation, an addition to an oxo or a transfer of O.", "In 47 random cases with a rate, most of them small, a separate search from other random starts gave one over ten times higher in 1 (2%), by 300,000 times, and over ten times lower in 2.", "DFT refines only the potential's lowest saddle for a stage, unless that fails. ", "No site's model was checked against a measurement on a surface. So a small difference between two sites may be chance."], "molecules": {"CoCp2": {"spin": "doublet", "other_spins_over_it_kJ_mol": {"quartet": {"ωB97M-V": 6.2, "PW6B95-D3(BJ)": 14.9, "PBE0-D3(BJ)": 9.6, "r²SCAN-D4": 52.0}}, "reacting_bonds": ["Co–C 2.08 Å, order 0.49; summed over that group's 5 donor atoms, 2.18"], "charges_e": ["Co +0.12"], "dipole_D": 0.0, "symmetry_number": 10}, "Si(NH2)4": {"spin": "singlet", "reacting_bonds": ["H–N 1.01 Å, order 0.95"], "dipole_D": 0.01, "symmetry_number": 4}, "Co(NHSi(NH2)3)Cp": {"spin": "quartet", "other_spins_over_it_kJ_mol": {"doublet": {"ωB97M-V": 8.6, "PW6B95-D3(BJ)": 2.4, "PBE0-D3(BJ)": 9.7, "r²SCAN-D4": -27.9}}, "reacting_bonds": ["Co–N 1.91 Å, order 0.73"], "charges_e": ["Co +0.31"], "dipole_D": 2.56, "symmetry_number": 1}, "CpH": {"spin": "singlet", "reacting_bonds": ["H–C 1.11 Å, order 0.92"], "dipole_D": 0.49, "symmetry_number": 2}}, "reaction_enthalpy_at_298_K_kJ_mol": {"ωB97M-V": 70.9, "PW6B95-D3(BJ)": 83.8, "PBE0-D3(BJ)": 71.3, "r²SCAN-D4": 120.1, "range": "49.2 kJ/mol, 57% of their mean size", "signs": "agree"}, "of_which_zero_point_kJ_mol": -2.7, "reaction_entropy_at_298_K_J_mol_K": 43.4, "ωB97M-V_reaction_free_energy_at_1_bar_kJ_mol": {"100 °C": 55.1, "200 °C": 51.6, "300 °C": 48.2, "400 °C": 44.9}, "paths": [{"whole_spin": "doublet", "tries": 200, "path": "The lowest found. A lower one may exist.", "stages": [{"saddle_between": "the reactants' complex and the products' complex, by descents on the potential, whose saddle is like this one", "imaginary_mode_cm-1": "1349i", "enthalpy_over_the_free_reactants_at_298_K_kJ_mol": {"ωB97M-V": 109.1, "PW6B95-D3(BJ)": 112.2, "PBE0-D3(BJ)": 92.6, "r²SCAN-D4": 101.0, "range": "19.6 kJ/mol, 19% of their mean size", "signs": "agree"}, "of_which_zero_point_kJ_mol": -4.7, "entropy_at_298_K_J_mol_K": -172.2, "parting": ["Co–C 3.10 Å, order 0.09; summed over that group's 5 donor atoms, 0.21", "H–N 1.40 Å, order 0.28"], "forming": ["Co–N 1.95 Å, order 0.59", "H–C 1.35 Å, order 0.58"], "other_bonds_between_the_two": ["Co–Si 2.60 Å, order 0.13", "Co–N 2.00 Å, order 0.54"], "charge_on_the_first_reactants_atoms_e": -0.17, "spin_on_them": 1.0, "structure_Å": "Co 0.00 0.00 0.00; C -1.84 1.10 2.23; H -1.35 2.07 2.14; C -2.75 0.56 1.34; H -3.12 1.03 0.43; C -3.15 -0.74 1.84; H -3.89 -1.40 1.38; C -2.47 -0.98 3.02; H -2.58 -1.87 3.65; C -1.55 0.11 3.25; H -1.15 0.36 4.24; C -0.25 1.99 -0.77; H -1.08 2.63 -0.47; C -0.27 1.03 -1.82; H -1.10 0.86 -2.51; C 1.01 0.39 -1.87; H 1.32 -0.38 -2.58; C 1.78 0.88 -0.80; H 2.79 0.56 -0.52; C 0.98 1.85 -0.08; H 1.30 2.40 0.80; N 0.49 -0.85 1.69; H -0.51 -0.40 2.56; H 1.37 -0.61 2.12; Si 0.28 -2.39 0.98; N -0.89 -1.78 -0.22; H -0.91 -2.22 -1.13; H -1.84 -1.68 0.14; N -0.20 -3.59 2.08; H -0.81 -3.33 2.84; H -0.34 -4.55 1.79; N 1.53 -3.09 0.03; H 1.97 -2.55 -0.69; H 2.18 -3.72 0.48"}], "lowest_complexes_found": [{"what": "the products' complex", "enthalpy_over_the_free_reactants_at_298_K_kJ_mol": {"ωB97M-V": 54.6, "PW6B95-D3(BJ)": 62.3, "PBE0-D3(BJ)": 53.1, "r²SCAN-D4": 66.5, "range": "13.4 kJ/mol, 23% of their mean size", "signs": "agree"}, "entropy_at_298_K_J_mol_K": -146.5, "parting": ["Co–C 3.71 Å, order 0.00", "H–N 2.55 Å, order 0.03"], "forming": ["Co–N 1.86 Å, order 0.68", "H–C 1.11 Å, order 0.89"], "other_bonds_between_the_two": ["Co–N 2.00 Å, order 0.52"], "charge_on_the_first_reactants_atoms_e": 0.02, "spin_on_them": 0.95}]}, {"whole_spin": "quartet", "tries": 200, "path": "The lowest found. A lower one may exist.", "stages": [{"saddle_between": "the reactants' complex and the products' complex, by descents on the potential, whose saddle is like this one", "imaginary_mode_cm-1": "1096i", "enthalpy_over_the_free_reactants_at_298_K_kJ_mol": {"ωB97M-V": 87.3, "PW6B95-D3(BJ)": 95.6, "PBE0-D3(BJ)": 69.2, "r²SCAN-D4": 115.3, "range": "46.1 kJ/mol, 50% of their mean size", "signs": "agree"}, "of_which_zero_point_kJ_mol": -9.8, "entropy_at_298_K_J_mol_K": -151.7, "parting": ["Co–C 2.62 Å, order 0.22; summed over that group's 5 donor atoms, 0.44", "H–N 1.48 Å, order 0.25"], "forming": ["Co–N 2.06 Å, order 0.50", "H–C 1.29 Å, order 0.61"], "other_bonds_between_the_two": ["Co–N 2.19 Å, order 0.38"], "charge_on_the_first_reactants_atoms_e": -0.02, "spin_on_them": 2.87, "structure_Å": "Co 0.00 0.00 0.00; C -0.58 2.14 -0.14; H -1.61 2.44 0.05; C -0.02 1.78 -1.40; H -0.55 1.73 -2.35; C 1.37 1.51 -1.20; H 2.07 1.20 -1.98; C 1.67 1.71 0.17; H 2.64 1.57 0.64; C 0.47 2.10 0.83; H 0.37 2.33 1.89; C -2.16 -0.57 1.53; H -2.08 0.39 2.05; C -1.81 -1.86 2.10; H -1.88 -2.07 3.18; C -2.17 -2.84 1.08; H -2.07 -3.93 1.19; C -2.52 -2.18 -0.07; H -2.78 -2.64 -1.02; C -2.50 -0.75 0.20; H -2.78 0.03 -0.50; N 1.49 -3.99 0.31; H 0.82 -4.40 0.95; H 1.83 -4.66 -0.36; Si 1.47 -2.31 0.01; N 3.05 -1.93 -0.57; H 3.84 -2.37 -0.12; H 3.26 -0.97 -0.80; N 0.41 -1.72 -1.29; H -0.46 -2.22 -1.38; H 0.84 -1.60 -2.19; N 0.78 -1.42 1.27; H -0.55 -1.76 1.82; H 1.36 -1.15 2.06"}]}], "rates": {"whole_spin": "quartet", "°C": [100, 200, 300, 400], "log10_rate_constant_cm3_per_molecule_and_s": {"ωB97M-V": [-26.4, -23.8, -22.2, -20.9], "PW6B95-D3(BJ)": [-27.5, -24.8, -22.9, -21.6], "PBE0-D3(BJ)": [-24.1, -22.0, -20.6, -19.6], "r²SCAN-D4": [-30.6, -27.1, -24.8, -23.2], "range": [6.5, 5.1, 4.2, 3.6]}, "ωB97M-V_log10_chance_per_collision": [-16.8, -14.3, -12.7, -11.5], "ωB97M-V_limited_at_300_°C_by": "a saddle", "ωB97M-V_tunnelling_factor_at_the_highest_saddle": [2.1, 1.6, 1.4, 1.3]}, "doubts": ["Some of these results are doubtful; see the notes after them."], "notes_on_the_results": {"doubts": ["In the product the new group has bent back and binds the metal again (Co–N 2.18 Å, order 0.38), which lowers its enthalpy and entropy. A surface may not allow that, unless it's by a neighbouring group of the site itself.", "The highest saddle is also held by another of the model's groups (Co–N 2.19 Å, order 0.38). Unless that is a neighbouring group of the site itself, a surface may not offer it, so the saddle may lie too low.", "Co(NHSi(NH2)3)Cp is lower as a doublet in r²SCAN-D4 (28 kJ/mol), but every method's values are for the quartet.", "The rate is the quartet path's, which the reactants in their lowest spins can reach only by a change of spin. That crossing wasn't calculated, and can make it far slower.", "The doublet path, which the reactants enter with no crossing, gives a log10 rate constant of -25.1 at 300 °C in ωB97M-V, which is what would remain if they never crossed on the way in."]}, "run_times": ["search over shapes, conformers and spins, with the learned potential OrbMol-v2, 4 runs (11 to 23 atoms): 20 to 301 s each on 4 vCPUs (AMD EPYC, Intel Xeon).", "ωB97X-D3(BJ) relaxations and vibrations, and single points in four functionals, in PySCF, 2 runs (13 to 21 atoms): 249 to 5,357 s each on 8 vCPUs (AMD EPYC).", "ωB97X-D3(BJ) relaxations and vibrations, and single points in four functionals, in PySCF (23 atoms): 5,282 s on 16 vCPUs (AMD EPYC).", "ωB97X-D3(BJ) relaxations and vibrations, and single points in four functionals, in PySCF (11 atoms): 154 s on 4 vCPUs (AMD EPYC).", "search for a reaction's path, with the learned potential OrbMol-v2, 4 runs (34 atoms): 1,250 to 2,389 s each on 16 vCPUs (AMD EPYC, Intel Xeon).", "ωB97X-D3(BJ) saddle search and vibrations, and single points in four functionals, in PySCF, 2 runs (34 atoms): 7,375 to 7,407 s each on 32 vCPUs (AMD EPYC, Intel Xeon).", "ωB97X-D3(BJ) relaxation of a complex, its vibrations, and single points in four functionals, in PySCF (34 atoms): 9,920 s on 32 vCPUs (AMD EPYC)."]}